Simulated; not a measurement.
{"formula": "La4FeOS6", "space_group": "P6_3mc", "property": "lattice thermal conductivity", "of": {"temperature_K": 300}, "method": {"name": "harmonic phonons by finite displacements in r²SCAN", "program": "Our DFT code for the forces and phonopy 4.13 for the interpolation, with our own scripts for the force constants and sums", "known_error": "In our tests of r²SCAN, 11 of 136 crystals with a measured structure had an imaginary mode, and in 7 crystals whose lowest mode was at 20i to 73i cm⁻¹, VASP's lay within 9 cm⁻¹ of it."}, "notes": ["Its magnetic state has less symmetry than its space group, as has any distortion that comes with it, which can split modes, and where it makes two kinds of one named point, the softer is listed.", "The remaining notes are on the crystal's structure and ground state.", "r²SCAN can choose the wrong magnetic order, or give one to a crystal that really has none."], "caution": "Some of these results are doubtful; see the notes after them.", "structure": {"cell": {"a": 9.49, "c": 6.824}, "sites": [["La", "2b", "1/3", "2/3", 0], ["La", "6c", 0.1967, 0.8033, 0.466], ["Fe", "2a", 0, 0, 0.2824], ["O", "2b", "1/3", "2/3", 0.3449], ["S", "6c", 0.1198, 0.8802, 0.0683], ["S", "6c", 0.4698, 0.5302, 0.7458]], "relaxed_in": "r²SCAN", "starting_structure": "a guess, made by putting other elements into a known structure and scaling its cell"}, "values": {"conductivity_W_per_m_K": null}, "ground_state": {"method": "r²SCAN", "program": "our DFT code", "energy_above_hull_meV_per_atom": 32, "magnetic_order": "ferromagnetic", "kind_of_order_is_decided_in_this_method": false}, "notes_on_the_results": {"notes": ["No conductivity was calculated, since the Boltzmann equation needs every phonon to be real.", "There are imaginary modes at 2 of the 6 wavevectors that were calculated. The lowest calculated mode is 26i cm⁻¹ at L. It has 55% of its kinetic energy on La, 27% on S and 18% on Fe. Fe moves furthest. So the crystal would distort at 0 K, unless zero-point motion prevents it. Heat can make such a structure stable, which harmonic phonons can't show.", "The remaining notes are on the crystal's structure and ground state.", "Another structure of this formula, one built by analogy with a form of Nd₄FeOS₆, in space group P3m1, lies 5 meV per atom below the crystal.", "The magnetic order is undecided, since an order that lay near or below parallel spins in rougher runs has no final run on this structure.", "A distortion to a lower symmetry strains the crystal by up to 1.0% and shifts atoms by up to 0.09 Å, which is averaged out in the structure that is given.", "Without a U, the gap in r²SCAN of a compound with moments on an open d shell can be several times too narrow."]}, "run_times": {"this_property": ["Our DFT code, r²SCAN single point, 355 runs (spin-polarised): from 1.8 min (24 atoms, 128 k-points) to 16 min (48 atoms, 64 k-points) on 16 vCPUs, summing to 37 h.", "Our DFT code, PBEsol+U single point, 3 runs (spin-polarised): from 36 s to 62 s (both of those: 48 atoms, 16 k-points) on 16 vCPUs (AMD EPYC), summing to 2.3 min.", "Our DFT code, PBEsol+U search for the lowest filling of the orbitals (48 atoms, 4 k-points, spin-polarised, light settings): 9.4 min on 4 vCPUs (AMD EPYC).", "Our DFT code, PBEsol+U relaxation, 2 runs (48 atoms, spin-polarised): 2.7 min (45 k-points, 2 steps) and 3.4 min (16 k-points, 10 steps) on 16 vCPUs (AMD EPYC).", "Our DFT code, PBEsol+U single point with band energies, 2 runs (24 atoms, 80 k-points, spin-polarised): 76 s (bands at 51 k-points) and 86 s (bands at 65 k-points) on 16 vCPUs (AMD EPYC).", "Our DFT code, PBEsol+U DFPT permittivity and Born charges with their ground state (24 atoms, 48 k-points, 256-point k-mesh for the field's response in a reduced basis, spin-polarised): 15 min on 32 vCPUs (Intel Xeon).", "phonopy, phonon spectrum and thermal properties from given force constants (24 atoms): 7 s on 4 vCPUs (AMD EPYC).", "phonopy, phonon density of states from given force constants (24 atoms): 3 s on 4 vCPUs (AMD EPYC).", "Together these used 606 vCPU-hours."]}}